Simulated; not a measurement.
{"series": "Adsorption of hexyne on Si(100)", "what_changes": "how the surface is ended", "about": "These values are gathered from the members' own records, and the series may have further members that aren't given here. A pair of members is compared in the methods that have both. The methods disagree on it if two put it in opposite orders, each by more than any stated margin, and it's otherwise too close to tell if one is within that margin. Signs are counted likewise. A percentage is null where the mean size is within the margin. Agreement between methods doesn't show that they're right.", "quantities": [{"quantity": "adsorption energy, in eV", "methods_and_checks": ["Plane-wave PAW DFT, with one adsorbate in a periodic slab's cell. A learned potential proposed the poses, r²SCAN+rVV10 relaxed the best, and the other functionals took its lowest structure, which they relaxed again on metals and left as it was elsewhere, so another form may be lower in them. Each value is for the lowest structure found in which the adsorbate stays whole, counted from the clean slab and the free adsorbate, and is negative for binding. A member that reacted in every start, or in effect in its lowest structure, is missing. Reactions weren't searched for and no barrier was calculated, so a member with no remark on a lower product may be only metastable too. Members can also differ in their cell, as each one's coverage shows, and unlike surfaces in their slab's thickness and in how fully they're ended."], "members": [{"member": "Si(100)-(2×1), with one Cl on each dimer atom", "note": "0.8 per nm²; no bond to the surface; the search also met a lower product of a reaction, at -0.51 eV in r²SCAN+rVV10; its class is unchecked against measurements", "r²SCAN+rVV10": -0.41, "rev-vdW-DF2": -0.38, "RPBE-D3": -0.39, "HSE06-D3": -0.43, "ωB97M-V": -0.44}, {"member": "Si(100)-(2×1), with one H on each dimer atom", "note": "0.8 per nm²; no bond to the surface; the search also met a lower product of a reaction, at -1.90 eV in r²SCAN+rVV10; its class is unchecked against measurements", "r²SCAN+rVV10": -0.36, "rev-vdW-DF2": -0.37, "RPBE-D3": -0.37, "HSE06-D3": -0.47, "ωB97M-V": -0.45}, {"member": "Si(100)-(2×1), with one OH and one H on each dimer, and every OH on the same side of the row", "note": "0.8 per nm²; no bond to the surface; counted from a metastable form of the clean slab; the search also met a lower product of a reaction, at -1.92 eV in r²SCAN+rVV10; its class is unchecked against measurements", "r²SCAN+rVV10": -0.63, "rev-vdW-DF2": -0.6, "RPBE-D3": -0.6, "HSE06-D3": -0.67, "ωB97M-V": -0.62}], "agreement": {"margin": 0.05, "all methods": {"on_each_member's_sign": {"agree": 3, "disagree": 0}, "on_each_pair's_order": {"agree": 2, "disagree": 0, "too_close_to_tell": 1}}, "rev-vdW-DF2 against r²SCAN+rVV10": {"on_each_member's_sign": {"agree": 3, "disagree": 0}, "on_each_pair's_order": {"agree": 2, "disagree": 0, "too_close_to_tell": 1}, "mean_difference": 0.0167, "mean_absolute_difference_as_percent_of_the_mean_size": 5.0, "mean_absolute_difference_in_changes_between_members_as_percent_of_their_mean_size": 14.8}, "RPBE-D3 against r²SCAN+rVV10": {"on_each_member's_sign": {"agree": 3, "disagree": 0}, "on_each_pair's_order": {"agree": 2, "disagree": 0, "too_close_to_tell": 1}, "mean_difference": 0.0133, "mean_absolute_difference_as_percent_of_the_mean_size": 4.3, "mean_absolute_difference_in_changes_between_members_as_percent_of_their_mean_size": 14.8}, "HSE06-D3 against r²SCAN+rVV10": {"on_each_member's_sign": {"agree": 3, "disagree": 0}, "on_each_pair's_order": {"agree": 2, "disagree": 0, "too_close_to_tell": 1}, "mean_difference": -0.0567, "mean_absolute_difference_as_percent_of_the_mean_size": 12.1, "mean_absolute_difference_in_changes_between_members_as_percent_of_their_mean_size": 33.3}, "ωB97M-V against r²SCAN+rVV10": {"on_each_member's_sign": {"agree": 3, "disagree": 0}, "on_each_pair's_order": {"agree": 2, "disagree": 0, "too_close_to_tell": 1}, "mean_difference": -0.0367, "mean_absolute_difference_as_percent_of_the_mean_size": 9.3, "mean_absolute_difference_in_changes_between_members_as_percent_of_their_mean_size": 37.0}}}]}